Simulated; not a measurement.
{"property": "local vibrational modes of a defect", "host": "α-Al₂O₃", "formula": "Al2O3", "defect": "C on a site of O paired with Si on a site of Al", "symbol": "C_O–Si_Al", "charge": "+1", "space_group_of_the_host": "R-3c", "series": ["Local modes of C on a site of O paired with another defect, in α-Al₂O₃", "Local modes of C_O–Si_Al in α-Al₂O₃, by charge", "Local modes of C_O–Si_Al(+1) across hosts"], "method": "Every value is calculated by DFT, and not measured, in the plane-wave PAW program VASP 6.6.1, and is in the meta-GGA r²SCAN unless it's under another method's name. The cell has 80 sites, on the lattice of r²SCAN in our DFT code, with one mean-value k-point, a cutoff of 500 eV and the PAW files Al, C_GW_new, O_GW_new and Si. Its charge has a uniform background, and its forces no correction for that. Each run began with a rough one in PBEsol, from neutral atoms, whose mismatch in charge can set off a BRMIX warning there. The form and spin that it starts from were the lowest at this charge in HSE06, in a search of many sites, shapes and spins in our DFT code, on an earlier build, in which this charge is stable for some Fermi levels. That leaves out states whose carrier spreads into the host's bands. Such a search misses a lower form in about 4% of cases. r²SCAN relaxed that start, and moved each light atom (Si#2 and C#1) by ±0.02 Å along three axes. The other force constants began as the perfect supercell's in r²SCAN, with guessed springs for new bonds. Those that a local mode needs were then calculated, by further moves along it, until at least 95% of it lay along calculated moves. That analysis is by our own code. To compare methods, the screened hybrid HSE06 and the GGAs PBEsol and RPBE were each set to relax the defect in that cell, and to move it there along the highest of those modes, up to three (only the highest of a degenerate set), allowing for a small change in their shape. All keep that one lattice. Each method's own would change its values. There is no dispersion term, spin–orbit coupling, temperature or zero-point expansion of the lattice.", "lab_check": "For modes of heavier atoms, r²SCAN passed a check against 45 measured lines in semiconductors, with none in an oxide. It found no mode for one. Its harmonic values of the rest were 2.0% off on average and 9% at worst, and its changes between defects in one host were 8% off, with the right sign in 269 of the 270 that were over 3%. HSE06 was about 2% off, and PBEsol and RPBE 3 to 4% too low. Over both H and heavier atoms, 45 isotope shifts were 4.6% off. Most of the measured lines were read in abstracts, reviews and tables, and no mode in a gap of the host's bands was among them.", "known_error": "In 95 defects in oxides, nitrides and other crystals with wide gaps, a cell of about twice this size changed local modes by 0.5% on average and 2.6% at most, but for one that relaxed otherwise. A 2×2×2 k-mesh changed those of about 120 defects by 0.2% on average and 3% at most. Harder PAW files at 950 eV changed 115 defects' modes by 0.5% on average and 7% at most. Moving every atom changed three defects' by at most 0.2%. A mode near a band's edge can count as local in one cell and not in another, and one can be missed if it's weakly localised, above all in a gap, or if it lies mostly on a displaced neighbour. Under 1,000 cm⁻¹ HSE06's values, which come from its forces, are now and then rough. ", "definitions": "A local mode here lies outside the perfect crystal's phonon bands (over 1% above their top, or in a gap and 2.5% clear of them), and has at least 30% of its kinetic energy on the light atoms and their neighbours. The defect's other atoms may have modes of their own, which are given apart, and only where they were calculated and lie over 2% above the bands. The point group is that of the atoms within about 3 Å of the defect, to 0.05 Å. Modes that it makes degenerate are given as one, at their mean, since the cell's shape and its k-points can split them, and can lower the point group too. Wavenumbers are harmonic unless they're called anharmonic, and are for each element's commonest isotope. Whether a mode shows in infrared absorption or Raman scattering isn't calculated. A light atom's force constants and own wavenumbers are with every other atom held, along its three principal axes, and aren't lines of a spectrum. Its quartiles are those of the wavenumbers among which its kinetic energy along that axis is shared once all atoms move. Inside the host's bands these are rough, since they rest mostly on the perfect crystal's force constants, and are no sharp lines. A small v is a vacancy.", "structure_in_r²SCAN": {"shape": "One C lies on a 4-fold site of O, with 1 Si at 1.83 Å, 3 Al at 1.99 to 2.17 Å and 1 O at 2.58 Å. One Si lies on a 6-fold site of Al, with 5 O at 1.78 to 1.93 Å and 1 C at 1.83 Å. Those two atoms are 1.83 Å apart.", "point_group": "C1", "atoms_Å": {"C#1": "0.000 0.000 0.000", "Si#2": "-0.763 -1.370 -0.934", "O#3": "-2.317 -1.417 -0.073", "O#4": "0.144 -2.655 -0.086", "O#5": "-1.429 -2.529 -2.135", "O#6": "-1.435 -0.067 -2.178", "O#7": "0.709 -1.314 -2.179", "Al#8": "1.765 0.116 0.912", "Al#9": "-0.661 1.499 1.363", "Al#10": "-0.743 1.501 -1.377"}, "largest_force_left_eV/Å": 0.002}, "electrons_in_r²SCAN": {"net_spin_μB": 2, "moments_in_the_atoms'_spheres_μB": {"C#1": 0.89}, "least_gap_within_one_spin_at_the_k_point_eV": 2.53, "energies_of_other_net_spins_above_it_unrelaxed_eV": {"0 μB, with every electron paired (opposed spins weren't tried, and may lie lower)": 0.79, "4 μB": 7.58}}, "top_of_the_host's_phonon_bands_in_r²SCAN": "877 cm⁻¹, from the force constants of a perfect cell of 190 sites. Those lack the long-range field of the longest longitudinal optical waves, which may lie higher, or in a gap. Without that field a gap among the optical bands can also close, and a mode in it then isn't listed.", "local_modes": [{"r²SCAN_wavenumber_cm⁻¹": 946, "degeneracy": 1, "lies": "8% above the host's phonon bands", "motion": "It's shared by C#1 and Si#2.", "shares_of_its_kinetic_energy": {"C#1": 0.68, "Si#2": 0.21}, "moves_for_a_longest_of_1": {"C#1": "0.49 0.64 0.60", "Si#2": "-0.15 -0.27 -0.19", "O#3": "-0.03 0.03 0.04", "O#4": "0.03 -0.01 0.04", "O#7": "0.05 0.03 -0.02", "Al#8": "-0.07 -0.02 -0.06"}, "changes_of_bonds_with_those_moves": {"Si#2–O#5": -0.41, "C#1–Si#2": 1.35, "C#1–Al#8": -0.83, "C#1–Al#9": -0.71, "C#1–Al#10": 0.13}, "direction_of_C#1's_move": "53° from the c axis", "isotopes_in_r²SCAN": [{"change": "³⁰Si in place of ²⁸Si at Si#2", "wavenumber_cm⁻¹": 939, "shift_cm⁻¹": -6.5}, {"change": "¹³C in place of ¹²C at C#1", "wavenumber_cm⁻¹": 921, "shift_cm⁻¹": -24.4}], "by_method_cm⁻¹": {"r²SCAN": 946, "HSE06": 946, "PBEsol": 935, "RPBE": 945}, "methods'_range_as_%_of_their_mean": 1.2}], "light_atoms_in_r²SCAN": [{"atom": "Si#2", "neighbours_Å": {"O#3": 1.777, "O#4": 1.786, "O#5": 1.797, "C#1": 1.825, "O#6": 1.924, "O#7": 1.928}, "principal_axes": [{"axis": "-0.44 -0.72 -0.53", "force_constant_eV/Å²": 41.1, "own_wavenumber_cm⁻¹": 632, "quartiles_cm⁻¹": [370, 560, 780]}, {"axis": "-0.89 0.25 0.39", "force_constant_eV/Å²": 22.9, "own_wavenumber_cm⁻¹": 472, "quartiles_cm⁻¹": [300, 410, 550]}, {"axis": "0.15 -0.64 0.75", "force_constant_eV/Å²": 20.0, "own_wavenumber_cm⁻¹": 441, "quartiles_cm⁻¹": [250, 360, 520]}]}, {"atom": "C#1", "neighbours_Å": {"Si#2": 1.825, "Al#8": 1.99, "Al#9": 2.131, "Al#10": 2.168}, "principal_axes": [{"axis": "-0.50 -0.62 -0.61", "force_constant_eV/Å²": 31.6, "own_wavenumber_cm⁻¹": 847, "quartiles_cm⁻¹": [780, 950, 950]}, {"axis": "0.54 -0.77 0.33", "force_constant_eV/Å²": 15.3, "own_wavenumber_cm⁻¹": 589, "quartiles_cm⁻¹": [500, 590, 660]}, {"axis": "-0.67 -0.16 0.72", "force_constant_eV/Å²": 8.8, "own_wavenumber_cm⁻¹": 446, "quartiles_cm⁻¹": [370, 420, 470]}]}], "bonds_by_method_Å": {"mean from Si#2 to O#3, O#4 and O#5": {"r²SCAN": 1.787, "HSE06": 1.783, "PBEsol": 1.794, "RPBE": 1.794}, "C#1–Si#2": {"r²SCAN": 1.825, "HSE06": 1.828, "PBEsol": 1.826, "RPBE": 1.823}}, "host_crystal": {"primitive_cell_Å": ["-4.7596 0.0000 0.0000", "2.3798 -4.1219 0.0000", "-2.3798 1.3740 4.3321"], "supercell_matrices": {"80 sites": [[-2, -2, 0], [-2, 0, 0], [0, 0, -2]]}}, "run_times": ["r²SCAN relaxation, force constants and local modes, in VASP, in the small cell (80 atoms): 1,346 s on 16 vCPUs (Intel Xeon).", "HSE06 relaxation and displacements, in VASP, in the small cell (80 atoms): 1,174 s on 32 vCPUs (AMD EPYC).", "PBEsol relaxation and displacements, in VASP, in the small cell (80 atoms): 304 s on 16 vCPUs (AMD EPYC).", "RPBE relaxation and displacements, in VASP, in the small cell (80 atoms): 405 s on 16 vCPUs (AMD EPYC).", "r²SCAN single point at another spin, in VASP, in the small cell, 2 runs (80 atoms): 52 to 148 s each on 16 vCPUs (AMD EPYC, Intel Xeon)."]}